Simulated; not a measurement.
{"material": "I4/mcm TiSb₂(101) on P6/mmm Li₃N(10-10)", "family": "metals on semiconductors and insulators", "design": {"substrate": "Li3N", "film": "TiSb2", "fit": 1}, "method": "One abrupt interface between two stoichiometric slabs in vacuum, at 0 K, with the film strained to the substrate. Indices are on the axes of each space group's standard setting. Each crystal was relaxed beforehand in r²SCAN+rVV10 in VASP. The learned potential PET-MAD ranked its faces and endings, and with D3 chose the arrangement, and but for magnetic metals and some other magnets set the film's thinning and inner displacements and each slab's far face, which DFT holds as they are. r²SCAN+rVV10 in our DFT code (PAW, 480 eV, dipole correction) relaxed up to 6 Å on each side of the interface, and the same atoms of each slab alone, for up to three pairs of endings. The values are those of the pair with the highest work of separation less the cost of its two cuts, which is the potential's less what the bare slabs gain in DFT. Band edges are those of the unstrained bulk crystals in HSE06, plus any spin–orbit shift from r²SCAN in VASP, lined up by the atoms' potentials in each slab's middle, and followed to the interface along any field there.", "check_against_measurements": {"summary": "The barriers were compared with published measurements on 249 pairs, whatever face was measured and with a pair's two barriers related by its measured gap, and were 0.45 eV off for electrons and 0.53 for holes (root mean square), with the largest misses on wide gaps. Their differences between two substrates under one metal beat predicting none, though for electrons only narrowly without the gaps of over 5 eV, but those between two metals on one substrate didn't: they were 0.44 eV off against 0.38, though 70% of those measured at 0.2 eV or more had the right sign. The works were compared with those of 62 pairs, mostly from liquid drops on ceramics or glass and then raised by 28% (the median by which the solid metals' calculated surface energies exceed their liquids' measured surface tensions), and were 0.76 J/m² too high on average, most of all on nitrides, SiC and diamond, and their differences were worse than predicting none (1.04 against 0.54 J/m²). The dipole is unchecked. Where two metals' barriers were calculated to differ by 0.65 eV or more, the measured difference was typically a third of that, so a ranking of metals is the calculation's, and may not hold in real contacts. The 25 electron barriers that were calculated at 0.6 eV or less, with 1.5 eV or more for holes, were 0.5 eV too low on average. About a fifth of the library was added after this comparison: most of its magnets, ordered alloys and semimetals, every crystal of over 24 atoms, and those with Pr, Nd or a noble gas. Eleven electron barriers with those metals, seven of them Cr's, were then 0.77 eV off, or 0.43 without Cr on BN, which was 2.2 eV too low. Three more were stopped unfinished.", "properties": {"electron barrier": {"bar": "missed, with an error in a change of substrate of 0.63 eV, against a bar of 0.40 and 1.31 for predicting no change", "least_change_taken_as_resolved": "0.65 eV"}, "hole barrier": {"bar": "missed, with an error in a change of substrate of 0.80 eV, against a bar of 0.40 and 1.71 for predicting no change", "least_change_taken_as_resolved": "0.8 eV"}}, "failed": {"a barrier's change between two metals on one substrate": "an error of 0.44 eV, against a bar of 0.40 and 0.38 for predicting no change", "work of separation": "an error in a change of 1.04 J/m², against a bar of 0.45 and 0.54 for predicting no change"}}, "known_limit": "Against measurements of liquid metals on crystals with a gap, this method's works of separation did worse than predicting no change. They are those of ideal, clean faces, and can be many times the measured ones, above all on diamond, SiC and nitrides.", "warnings": ["Nothing tests how far the two crystals would react in time, or whether this interface could be grown. Other faces, endings or oxygen contents can give very different values."], "caution": "Some of these results are doubtful; see the notes after them.", "substrate": {"formula": "Li3N", "space_group": "P6/mmm", "lattice_lengths_A": [3.611, 3.611, 3.853], "face": "(10-10)", "cells_in_the_ending": 1, "outer_planes_before_relaxing": "Li, LiN at 1.0 Å, Li at 2.1 Å", "on_the_relaxed_bare_face": "each element's outermost atom lies at a depth of 0.0 Å for Li and 1.1 Å for N", "hse06_gap_eV": 2.01, "r2scan_rvv10_gap_without_spin_orbit_coupling_eV": 1.44, "spin_orbit_coupling_included": false, "bare_ionisation_energy_eV": 3.3, "bare_electron_affinity_eV": 1.3}, "film": {"formula": "TiSb2", "space_group": "I4/mcm", "lattice_lengths_A": [6.677, 6.677, 5.785], "face": "(101)", "cells_in_the_ending": 1, "outer_planes_before_relaxing": "Sb, Ti at 0.4 Å, Sb at 0.9 Å, Sb at 2.2 Å", "on_the_relaxed_bare_face": "each element's outermost atom lies at a depth of 0.0 Å for Sb and 0.7 Å for Ti", "note": "The lattice lengths are the unstrained crystal's, and the bare levels the strained film's.", "bare_work_function_eV": 4.51}, "fit": "3 cells of TiSb₂(101) on 6 of Li₃N(10-10), with [10-1] along [1-21-6], in 83.5 Å² and 246 atoms; the film is strained by −1.0% and −4.7% in the plane and +2.9% along its normal", "values": {"electron_barrier_eV": 1.3, "hole_barrier_eV": 0.71, "work_of_separation_J_per_m2": 0.99, "shortest_distance_across_A": 2.16, "interface_dipole_eV": 1.92}, "standard_errors": {}, "definitions": {"electron_barrier_eV": "The substrate's conduction edge less the Fermi level.", "hole_barrier_eV": "The Fermi level less the substrate's valence edge.", "work_of_separation_J_per_m2": "The energy to part the interface into two relaxed slabs, with the film still strained.", "shortest_distance_across_A": "The shortest distance between an atom of the substrate and one of the film.", "interface_dipole_eV": "How far joining raises the film's levels against the substrate's, from where a common vacuum level puts them."}, "search": ["the learned potential PET-MAD, with D3's dispersion, relaxed 32 placings, and has a work of separation of 1.21 J/m² for this one", "Li₃N ends, before relaxing and in one cell of its face, in Li, LiN at 1.0 Å, Li at 2.1 Å", "TiSb₂ ends, before relaxing and in one cell of its face, in Sb, Ti at 0.4 Å, Sb at 0.9 Å, Sb at 2.2 Å"], "other_endings": [], "bonding": "shortest distance across 2.16 Å (Sb–N, the film's atom first); contacts within 1.17 times their covalent radii and 0.7 Å of both atoms' shortest: Sb–N 2.4 per nm² at 2.16–2.17 Å, Sb–Li 14.4 per nm² at 2.71–3.04 Å, Ti–Li 6.0 per nm² at 2.90–3.20 Å", "structure": {"cell_A": [[3.611, 7.706, 0.0], [-7.221, 7.706, 0.0], [0.0, 0.0, 51.2]], "symbols": "Li Li N Li Li Li N Li Li Li N Li Li Li N Li Li Li N Li Li Li N Li Li Li N Li Li Li N Li Li Li N Li Li Li N Li Li Li N Li Li Li N Li Li Li N Li Li Li N Li Li Li N Li Li Li N Li Li Li N Li Li Li N Li Li Li N Li Li Li N Li Li Li N Li Li Li N Li Li Li N Li Li Li N Li Li Li N Li Li Li N Li Li Li N Li Li Li N Li Li Li N Li Li Li N Li Li Li N Li Li Li N Li Li Li N Li Li Li N Li Li Li N Li Li Li N Li Li Li N Li Li Li N Li Li Li N Li Li Li N Li Li Li N Li Li Li N Li Li Li N Li Li Li N Li Li Li N Li Li Li N Li Li Li N Li Li Li N Li Sb Ti Sb Sb Ti Sb Sb Ti Sb Sb Ti Sb Sb Ti Sb Sb Ti Sb Sb Ti Sb Sb Ti Sb Sb Ti Sb Sb Ti Sb Sb Ti Sb Sb Ti Sb Sb Ti Sb Sb Ti Sb Sb Ti Sb Sb Ti Sb Sb Ti Sb Sb Ti Sb", "substrate_atoms": 192, "positions_from_the_learned_potential_A": [[-3.61, 5.78, 6.55], [-1.8, 3.85, 7.55], [-1.81, 5.78, 7.6], [-0.0, 5.78, 8.64], [-1.81, 5.78, 9.66], [-3.61, 3.85, 10.7], [-3.61, 5.78, 10.7], [-1.81, 5.78, 11.73], [-3.61, 5.78, 12.77], [-1.81, 3.85, 13.81], [-1.81, 5.78, 13.81], [-0.0, 5.78, 14.85], [-1.81, 5.78, 15.9], [-3.61, 3.85, 16.94], [-3.61, 5.78, 16.94], [-1.81, 5.78, 17.98], [-3.61, 5.78, 19.02], [-1.81, 3.85, 20.07], [-1.81, 5.78, 20.07], [-0.0, 5.78, 21.11], [-1.81, 5.78, 22.15], [-3.61, 3.85, 23.19], [-3.61, 5.78, 23.19], [-1.81, 5.78, 24.24], [-3.61, 5.78, 25.28], [-1.8, 3.86, 26.3], [-1.81, 5.8, 26.26], [0.19, 5.87, 27.4], [-1.78, 5.89, 28.26], [-3.46, 3.88, 29.45], [-3.59, 5.79, 29.29], [-1.89, 5.82, 30.35], [-3.61, 9.63, 6.55], [-1.8, 7.71, 7.55], [-1.81, 9.63, 7.6], [-0.0, 9.63, 8.64], [-1.81, 9.63, 9.66], [-3.61, 7.71, 10.7], [-3.61, 9.63, 10.7], [-1.81, 9.63, 11.73], [-3.61, 9.63, 12.77], [-1.81, 7.71, 13.81], [-1.81, 9.63, 13.81], [-0.0, 9.63, 14.85], [-1.81, 9.63, 15.9], [-3.61, 7.71, 16.94], [-3.61, 9.63, 16.94], [-1.81, 9.63, 17.98], [-3.61, 9.63, 19.02], [-1.81, 7.71, 20.07], [-1.81, 9.63, 20.07], [-0.0, 9.63, 21.11], [-1.81, 9.63, 22.15], [-3.61, 7.71, 23.19], [-3.61, 9.63, 23.19], [-1.81, 9.63, 24.24], [-3.61, 9.63, 25.28], [-1.81, 7.72, 26.27], [-1.83, 9.64, 26.25], [-0.23, 9.62, 27.43], [-1.8, 9.6, 29.13], [-3.71, 7.66, 29.4], [-3.77, 9.61, 29.52], [-0.42, 9.84, 31.3], [-3.61, 13.48, 6.55], [-1.8, 11.56, 7.55], [-1.81, 13.48, 7.6], [-3.61, 5.78, 8.64], [-1.81, 13.49, 9.66], [-3.61, 11.56, 10.7], [-3.61, 13.49, 10.7], [-1.81, 13.49, 11.73], [-3.61, 13.49, 12.77], [-1.81, 11.56, 13.81], [-5.42, 5.78, 13.81], [-3.61, 5.78, 14.85], [-5.42, 5.78, 15.9], [-3.61, 11.56, 16.94], [-3.61, 13.49, 16.94], [-1.81, 13.49, 17.98], [-3.61, 13.49, 19.02], [-1.81, 11.56, 20.07], [-5.42, 5.78, 20.07], [-3.61, 5.78, 21.11], [-5.42, 5.78, 22.15], [-3.61, 11.56, 23.19], [-3.61, 13.49, 23.19], [-1.81, 13.49, 24.24], [-3.61, 13.49, 25.28], [-1.83, 11.55, 26.32], [-1.84, 13.48, 26.34], [-3.63, 5.76, 27.32], [-1.8, 13.43, 28.4], [-3.57, 11.58, 29.91], [-3.44, 13.56, 29.57], [-5.12, 5.82, 30.56], [0.0, 1.92, 6.55], [-5.41, 7.71, 7.55], [-5.42, 9.63, 7.6], [-3.61, 9.63, 8.64], [-5.42, 9.63, 9.66], [0.0, 0.0, 10.7], [-0.0, 1.93, 10.7], [-5.42, 9.63, 11.73], [0.0, 1.93, 12.77], [-5.42, 7.71, 13.81], [-5.42, 9.63, 13.81], [-3.61, 9.63, 14.85], [-5.42, 9.63, 15.9], [-7.22, 7.71, 16.94], [0.0, 1.93, 16.94], [-5.42, 9.63, 17.98], [0.0, 1.93, 19.02], [-5.42, 7.71, 20.07], [-5.42, 9.63, 20.07], [-3.61, 9.63, 21.11], [-5.42, 9.63, 22.15], [-7.22, 7.71, 23.19], [0.0, 1.93, 23.19], [-5.42, 9.63, 24.24], [0.0, 1.93, 25.28], [-5.4, 7.71, 26.34], [-5.37, 9.64, 26.31], [-3.46, 9.65, 27.4], [-5.44, 9.68, 28.38], [-7.16, 7.81, 29.47], [-0.05, 1.97, 29.16], [-5.96, 9.88, 30.54], [0.0, 5.78, 6.55], [-5.41, 11.56, 7.55], [1.8, 5.78, 7.6], [-3.61, 13.48, 8.64], [1.8, 5.78, 9.66], [0.0, 3.85, 10.7], [-0.0, 5.78, 10.7], [1.81, 5.78, 11.73], [0.0, 5.78, 12.77], [-5.42, 11.56, 13.81], [1.81, 5.78, 13.81], [-3.61, 13.49, 14.85], [1.81, 5.78, 15.9], [0.0, 3.85, 16.94], [0.0, 5.78, 16.94], [1.81, 5.78, 17.98], [0.0, 5.78, 19.02], [-5.42, 11.56, 20.07], [1.81, 5.78, 20.07], [-3.61, 13.49, 21.11], [1.81, 5.78, 22.15], [0.0, 3.85, 23.19], [0.0, 5.78, 23.19], [1.81, 5.78, 24.24], [0.0, 5.78, 25.28], [-5.39, 11.57, 26.33], [1.83, 5.79, 26.26], [-3.75, 13.54, 27.4], [1.79, 5.76, 29.04], [-0.22, 3.87, 29.17], [-0.12, 5.78, 29.37], [0.36, 5.34, 31.19], [0.0, 9.63, 6.55], [1.81, 7.71, 7.55], [1.8, 9.63, 7.6], [-0.0, 1.92, 8.64], [1.8, 9.63, 9.66], [0.0, 7.71, 10.7], [-0.0, 9.63, 10.7], [1.81, 9.63, 11.73], [0.0, 9.63, 12.77], [1.81, 7.71, 13.81], [-1.81, 1.93, 13.81], [-0.0, 1.93, 14.85], [-1.81, 1.93, 15.9], [0.0, 7.71, 16.94], [0.0, 9.63, 16.94], [1.81, 9.63, 17.98], [0.0, 9.63, 19.02], [1.81, 7.71, 20.07], [-1.81, 1.93, 20.07], [-0.0, 1.93, 21.11], [-1.81, 1.93, 22.15], [0.0, 7.71, 23.19], [0.0, 9.63, 23.19], [1.81, 9.63, 24.24], [0.0, 9.63, 25.28], [1.8, 7.71, 26.25], [1.8, 9.62, 26.23], [0.0, 1.9, 27.27], [1.75, 9.55, 28.23], [0.08, 7.7, 29.72], [0.11, 9.65, 29.44], [-1.63, 2.04, 30.3], [2.05, 7.14, 44.65], [-4.25, 12.27, 43.96], [-5.61, 6.23, 43.83], [-6.8, 8.56, 42.42], [-4.76, 10.51, 41.82], [2.56, 5.54, 41.33], [-2.16, 13.83, 40.07], [-5.62, 8.87, 39.58], [2.46, 8.22, 39.14], [2.44, 5.27, 37.8], [-6.33, 7.19, 37.34], [1.04, 2.24, 36.87], [2.33, 7.94, 35.61], [-3.57, 13.27, 35.16], [-5.14, 7.5, 34.57], [0.89, 2.07, 33.27], [-4.17, 11.5, 33.01], [-4.25, 13.89, 31.61], [-2.76, 4.57, 44.65], [-1.84, 2.0, 43.96], [0.41, 3.66, 43.83], [-0.78, 5.99, 42.42], [1.26, 7.94, 41.82], [-2.25, 2.97, 41.33], [0.24, 3.55, 40.07], [0.4, 6.3, 39.58], [-2.35, 5.65, 39.14], [-2.37, 2.7, 37.8], [-0.32, 4.64, 37.3], [-0.16, 7.38, 36.88], [-2.52, 5.38, 35.52], [-1.2, 2.98, 35.14], [0.87, 4.96, 34.46], [-0.48, 7.37, 33.07], [1.95, 8.83, 33.03], [-1.82, 3.84, 32.41], [-3.97, 9.71, 44.65], [-3.04, 7.13, 43.96], [-0.79, 8.8, 43.83], [-1.98, 11.13, 42.42], [-3.55, 5.37, 41.82], [-3.46, 8.11, 41.33], [-0.96, 8.69, 40.07], [-0.8, 11.44, 39.58], [-3.56, 10.79, 39.14], [-3.57, 7.84, 37.8], [-1.52, 9.75, 37.36], [-1.36, 12.5, 36.87], [-3.68, 10.51, 35.58], [-2.37, 8.11, 35.17], [-0.35, 10.06, 34.57], [-1.59, 12.39, 33.14], [-3.09, 6.51, 32.88], [-3.44, 9.13, 31.63]], "relaxed_positions_A": [[-3.61, 5.78, 6.55], [-1.8, 3.85, 7.55], [-1.81, 5.78, 7.6], [-0.0, 5.78, 8.64], [-1.81, 5.78, 9.66], [-3.61, 3.85, 10.7], [-3.61, 5.78, 10.7], [-1.81, 5.78, 11.73], [-3.61, 5.78, 12.77], [-1.81, 3.85, 13.81], [-1.81, 5.78, 13.81], [0.0, 5.78, 14.85], [-1.81, 5.78, 15.9], [-3.61, 3.85, 16.94], [-3.61, 5.78, 16.94], [-1.81, 5.78, 17.98], [-3.61, 5.78, 19.02], [-1.81, 3.85, 20.07], [-1.81, 5.78, 20.07], [0.0, 5.78, 21.11], [-1.81, 5.78, 22.15], [-3.61, 3.85, 23.19], [-3.61, 5.78, 23.19], [-1.81, 5.78, 24.24], [-3.61, 5.78, 25.28], [-1.8, 3.85, 26.31], [-1.81, 5.79, 26.27], [0.17, 5.85, 27.4], [-1.78, 5.88, 28.26], [-3.46, 3.87, 29.44], [-3.59, 5.78, 29.31], [-1.9, 5.81, 30.34], [-3.61, 9.63, 6.55], [-1.8, 7.71, 7.55], [-1.81, 9.63, 7.6], [-0.0, 9.63, 8.64], [-1.81, 9.63, 9.66], [-3.61, 7.71, 10.7], [-3.61, 9.63, 10.7], [-1.81, 9.63, 11.73], [-3.61, 9.63, 12.77], [-1.81, 7.71, 13.81], [-1.81, 9.63, 13.81], [0.0, 9.63, 14.85], [-1.81, 9.63, 15.9], [-3.61, 7.71, 16.94], [-3.61, 9.63, 16.94], [-1.81, 9.63, 17.98], [-3.61, 9.63, 19.02], [-1.81, 7.71, 20.07], [-1.81, 9.63, 20.07], [0.0, 9.63, 21.11], [-1.81, 9.63, 22.15], [-3.61, 7.71, 23.19], [-3.61, 9.63, 23.19], [-1.81, 9.63, 24.24], [-3.61, 9.63, 25.28], [-1.81, 7.71, 26.29], [-1.83, 9.63, 26.29], [-0.19, 9.62, 27.42], [-1.78, 9.57, 29.08], [-3.73, 7.64, 29.39], [-3.75, 9.58, 29.57], [-0.45, 9.84, 31.31], [-3.61, 13.48, 6.55], [-1.8, 11.56, 7.55], [-1.81, 13.48, 7.6], [-3.61, 5.78, 8.64], [-1.81, 13.49, 9.66], [-3.61, 11.56, 10.7], [-3.61, 13.49, 10.7], [-1.81, 13.49, 11.73], [-3.61, 13.49, 12.77], [-1.81, 11.56, 13.81], [-5.42, 5.78, 13.81], [-3.61, 5.78, 14.85], [-5.42, 5.78, 15.9], [-3.61, 11.56, 16.94], [-3.61, 13.49, 16.94], [-1.81, 13.49, 17.98], [-3.61, 13.49, 19.02], [-1.81, 11.56, 20.07], [-5.42, 5.78, 20.07], [-3.61, 5.78, 21.11], [-5.42, 5.78, 22.15], [-3.61, 11.56, 23.19], [-3.61, 13.49, 23.19], [-1.81, 13.49, 24.24], [-3.61, 13.49, 25.28], [-1.83, 11.55, 26.33], [-1.84, 13.48, 26.35], [-3.63, 5.75, 27.32], [-1.79, 13.43, 28.43], [-3.56, 11.55, 29.92], [-3.43, 13.54, 29.63], [-5.11, 5.79, 30.6], [0.0, 1.92, 6.55], [-5.41, 7.71, 7.55], [-5.42, 9.63, 7.6], [-3.61, 9.63, 8.64], [-5.42, 9.63, 9.66], [0.0, 0.0, 10.7], [-0.0, 1.93, 10.7], [-5.42, 9.63, 11.73], [0.0, 1.93, 12.77], [-5.42, 7.71, 13.81], [-5.42, 9.63, 13.81], [-3.61, 9.63, 14.85], [-5.42, 9.63, 15.9], [-7.22, 7.71, 16.94], [0.0, 1.93, 16.94], [-5.42, 9.63, 17.98], [0.0, 1.93, 19.02], [-5.42, 7.71, 20.07], [-5.42, 9.63, 20.07], [-3.61, 9.63, 21.11], [-5.42, 9.63, 22.15], [-7.22, 7.71, 23.19], [0.0, 1.93, 23.19], [-5.42, 9.63, 24.24], [0.0, 1.93, 25.28], [-5.4, 7.71, 26.35], [-5.37, 9.64, 26.33], [-3.48, 9.64, 27.4], [-5.44, 9.66, 28.4], [-7.17, 7.79, 29.48], [-0.03, 1.95, 29.21], [-5.95, 9.8, 30.61], [0.0, 5.78, 6.55], [-5.41, 11.56, 7.55], [1.8, 5.78, 7.6], [-3.61, 13.48, 8.64], [1.8, 5.78, 9.66], [0.0, 3.85, 10.7], [-0.0, 5.78, 10.7], [1.81, 5.78, 11.73], [0.0, 5.78, 12.77], [-5.42, 11.56, 13.81], [1.81, 5.78, 13.81], [-3.61, 13.49, 14.85], [1.81, 5.78, 15.9], [0.0, 3.85, 16.94], [0.0, 5.78, 16.94], [1.81, 5.78, 17.98], [0.0, 5.78, 19.02], [-5.42, 11.56, 20.07], [1.81, 5.78, 20.07], [-3.61, 13.49, 21.11], [1.81, 5.78, 22.15], [0.0, 3.85, 23.19], [0.0, 5.78, 23.19], [1.81, 5.78, 24.24], [0.0, 5.78, 25.28], [-5.39, 11.57, 26.34], [1.83, 5.79, 26.3], [-3.72, 13.53, 27.39], [1.79, 5.74, 29.0], [-0.19, 3.86, 29.19], [-0.12, 5.76, 29.38], [0.33, 5.34, 31.22], [0.0, 9.63, 6.55], [1.81, 7.71, 7.55], [1.8, 9.63, 7.6], [-0.0, 1.92, 8.64], [1.8, 9.63, 9.66], [0.0, 7.71, 10.7], [-0.0, 9.63, 10.7], [1.81, 9.63, 11.73], [0.0, 9.63, 12.77], [1.81, 7.71, 13.81], [-1.81, 1.93, 13.81], [0.0, 1.93, 14.85], [-1.81, 1.93, 15.9], [0.0, 7.71, 16.94], [0.0, 9.63, 16.94], [1.81, 9.63, 17.98], [0.0, 9.63, 19.02], [1.81, 7.71, 20.07], [-1.81, 1.93, 20.07], [0.0, 1.93, 21.11], [-1.81, 1.93, 22.15], [0.0, 7.71, 23.19], [0.0, 9.63, 23.19], [1.81, 9.63, 24.24], [0.0, 9.63, 25.28], [1.8, 7.71, 26.28], [1.8, 9.62, 26.26], [0.01, 1.91, 27.28], [1.77, 9.52, 28.25], [0.07, 7.68, 29.72], [0.13, 9.63, 29.46], [-1.63, 2.05, 30.32], [2.03, 7.14, 44.7], [-4.27, 12.27, 44.01], [-5.63, 6.23, 43.89], [-6.82, 8.57, 42.47], [-4.78, 10.51, 41.87], [2.54, 5.54, 41.38], [-2.18, 13.83, 40.12], [-5.64, 8.87, 39.63], [2.44, 8.22, 39.19], [2.42, 5.27, 37.86], [-6.33, 7.21, 37.41], [1.04, 2.26, 36.94], [2.32, 7.96, 35.65], [-3.59, 13.29, 35.2], [-5.14, 7.51, 34.61], [0.85, 2.04, 33.37], [-4.14, 11.48, 33.05], [-4.27, 13.83, 31.6], [-2.79, 4.58, 44.7], [-1.86, 2.0, 44.01], [0.39, 3.66, 43.89], [-0.8, 6.0, 42.47], [1.24, 7.94, 41.87], [-2.27, 2.97, 41.38], [0.22, 3.55, 40.12], [0.38, 6.3, 39.63], [-2.37, 5.65, 39.19], [-2.39, 2.7, 37.86], [-0.31, 4.66, 37.37], [-0.17, 7.4, 36.93], [-2.52, 5.42, 35.58], [-1.19, 3.03, 35.18], [0.88, 4.98, 34.48], [-0.48, 7.4, 33.14], [1.88, 8.96, 33.1], [-1.88, 3.87, 32.42], [-3.99, 9.71, 44.7], [-3.06, 7.14, 44.01], [-0.81, 8.8, 43.89], [-2.0, 11.13, 42.47], [-3.57, 5.37, 41.87], [-3.48, 8.11, 41.38], [-0.98, 8.69, 40.12], [-0.82, 11.44, 39.63], [-3.58, 10.79, 39.19], [-3.59, 7.84, 37.86], [-1.53, 9.77, 37.44], [-1.37, 12.52, 36.94], [-3.7, 10.54, 35.66], [-2.38, 8.16, 35.21], [-0.36, 10.1, 34.67], [-1.59, 12.38, 33.24], [-3.04, 6.5, 32.93], [-3.39, 9.1, 31.65]], "largest_force_eV_per_A": 0.072}, "notes_on_the_results": {"warnings": ["The joined cell has rearranged, moving an atom of Li in Li₃N by 1.7 Å, and another search could end elsewhere."]}, "run_times": ["structure search with the learned potential PET-MAD and D3 (246 atoms): 517 s on 16 vCPUs (Intel Xeon).", "r²SCAN+rVV10 potentials and edges of a bulk crystal in our DFT code (4 atoms): 4 s on 16 vCPUs (AMD EPYC).", "HSE06 band edges of a bulk crystal in our DFT code (4 atoms): 6 s on 16 vCPUs (AMD EPYC).", "r²SCAN+rVV10 relaxation of a slab in our DFT code, 3 runs (54 to 246 atoms): 69 to 463 s each on 16 vCPUs (Intel Xeon).", "r²SCAN+rVV10 single point of a slab in our DFT code, 3 runs (54 to 246 atoms): 84 to 584 s each on 16 vCPUs (Intel Xeon)."]}